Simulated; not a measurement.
{"material": "Pbcn W₂C(101) on R-3m RbErO₂(0001)", "family": "metals on semiconductors and insulators", "design": {"substrate": "RbErO2", "film": "W2C", "fit": 1}, "method": "One abrupt interface between two stoichiometric slabs in vacuum, at 0 K, with the film strained to the substrate. Indices are on the axes of each space group's standard setting. Each crystal was relaxed beforehand in r²SCAN+rVV10 in VASP. The learned potential PET-MAD ranked its faces and endings, and with D3 chose the arrangement, and but for magnetic metals and some other magnets set the film's thinning and inner displacements and each slab's far face, which DFT holds as they are. r²SCAN+rVV10 in our DFT code (PAW, 480 eV, dipole correction) relaxed up to 6 Å on each side of the interface, and the same atoms of each slab alone, for up to three pairs of endings. The values are those of the pair with the highest work of separation less the cost of its two cuts, which is the potential's less what the bare slabs gain in DFT. Band edges are those of the unstrained bulk crystals in HSE06, plus any spin–orbit shift from r²SCAN in VASP, lined up by the atoms' potentials in each slab's middle, and followed to the interface along any field there.", "check_against_measurements": {"summary": "The barriers were compared with published measurements on 249 pairs, whatever face was measured and with a pair's two barriers related by its measured gap, and were 0.45 eV off for electrons and 0.53 for holes (root mean square), with the largest misses on wide gaps. Their differences between two substrates under one metal beat predicting none, though for electrons only narrowly without the gaps of over 5 eV, but those between two metals on one substrate didn't: they were 0.44 eV off against 0.38, though 70% of those measured at 0.2 eV or more had the right sign. The works were compared with those of 62 pairs, mostly from liquid drops on ceramics or glass and then raised by 28% (the median by which the solid metals' calculated surface energies exceed their liquids' measured surface tensions), and were 0.76 J/m² too high on average, most of all on nitrides, SiC and diamond, and their differences were worse than predicting none (1.04 against 0.54 J/m²). The dipole is unchecked. Where two metals' barriers were calculated to differ by 0.65 eV or more, the measured difference was typically a third of that, so a ranking of metals is the calculation's, and may not hold in real contacts. The 25 electron barriers that were calculated at 0.6 eV or less, with 1.5 eV or more for holes, were 0.5 eV too low on average. About a fifth of the library was added after this comparison: most of its magnets, ordered alloys and semimetals, every crystal of over 24 atoms, and those with Pr, Nd or a noble gas. Eleven electron barriers with those metals, seven of them Cr's, were then 0.77 eV off, or 0.43 without Cr on BN, which was 2.2 eV too low. Three more were stopped unfinished.", "properties": {"electron barrier": {"bar": "missed, with an error in a change of substrate of 0.63 eV, against a bar of 0.40 and 1.31 for predicting no change", "least_change_taken_as_resolved": "0.65 eV"}, "hole barrier": {"bar": "missed, with an error in a change of substrate of 0.80 eV, against a bar of 0.40 and 1.71 for predicting no change", "least_change_taken_as_resolved": "0.8 eV"}}, "failed": {"a barrier's change between two metals on one substrate": "an error of 0.44 eV, against a bar of 0.40 and 0.38 for predicting no change", "work of separation": "an error in a change of 1.04 J/m², against a bar of 0.45 and 0.54 for predicting no change"}}, "known_limit": "Against measurements of liquid metals on crystals with a gap, this method's works of separation did worse than predicting no change. They are those of ideal, clean faces, and can be many times the measured ones, above all on diamond, SiC and nitrides. Where our DFT code holds a lanthanide's 4f shell in the core, it uses pslibrary's PAW files with an added f projector. That projector was set by agreement with VASP, so a repeat in VASP isn't wholly independent.", "warnings": ["The 4f electrons of Er are held in the core, as for a trivalent atom, by pslibrary's PAW files with an added f projector that was set by agreement with VASP.", "Nothing tests how far the two crystals would react in time, or whether this interface could be grown. Other faces, endings or oxygen contents can give very different values."], "caution": "Some of these results are doubtful; see the notes after them.", "substrate": {"formula": "RbErO2", "space_group": "R-3m", "lattice_lengths_A": [3.425, 3.425, 19.4], "face": "(0001)", "cells_in_the_ending": 2, "outer_planes_before_relaxing": "Rb, O₂ at 2.1 Å", "on_the_relaxed_bare_face": "each element's outermost atom lies at a depth of 0.0 Å for Rb, 1.8 Å for O and 2.9 Å for Er", "hse06_gap_eV": 5.09, "r2scan_rvv10_gap_without_spin_orbit_coupling_eV": 4.09, "spin_orbit_coupling_included": true, "bare_ionisation_energy_eV": 2.19, "bare_electron_affinity_eV": -2.9}, "film": {"formula": "W2C", "space_group": "Pbcn", "lattice_lengths_A": [4.705, 6.063, 5.194], "face": "(101)", "cells_in_the_ending": 1, "outer_planes_before_relaxing": "W₂, WC₂ at 0.4 Å, W at 0.6 Å, W₂ at 1.8 Å", "on_the_relaxed_bare_face": "each element's outermost atom lies at a depth of 0.0 Å for C and 0.3 Å for W", "note": "The lattice lengths are the unstrained crystal's, and the bare levels the strained film's.", "bare_work_function_eV": 4.61}, "fit": "1 cell of W₂C(101) on 4 of RbErO₂(0001), with [010] along [1-100], in 40.6 Å² and 90 atoms; the film is strained by −2.2% and −2.3% in the plane and +2.1% along its normal", "values": {"electron_barrier_eV": 4.35, "hole_barrier_eV": 0.74, "work_of_separation_J_per_m2": 0.45, "shortest_distance_across_A": 3.44, "interface_dipole_eV": 3.17}, "standard_errors": {"work_of_separation_J_per_m2": 0.03, "electron_barrier_eV": 0.01, "hole_barrier_eV": 0.01, "interface_dipole_eV": 0.03, "shortest_distance_across_A": 0.13}, "definitions": {"electron_barrier_eV": "The substrate's conduction edge less the Fermi level.", "hole_barrier_eV": "The Fermi level less the substrate's valence edge.", "work_of_separation_J_per_m2": "The energy to part the interface into two relaxed slabs, with the film still strained.", "shortest_distance_across_A": "The shortest distance between an atom of the substrate and one of the film.", "interface_dipole_eV": "How far joining raises the film's levels against the substrate's, from where a common vacuum level puts them.", "standard_errors": "Rough allowances for tied endings, a field in a slab, charge in r²SCAN's bands or a semimetal's gap on the k-mesh. They aren't statistical, and leave out the method's own error."}, "search": ["the learned potential PET-MAD, with D3's dispersion, relaxed 48 placings of 3 pairs of endings, and has a work of separation of 0.60 J/m² for this one", "RbErO₂(0001) is made neutral by a partly filled outer plane, and ends, before relaxing and in 2 cells of its face, in Rb, O₂ at 2.1 Å", "W₂C ends, before relaxing and in one cell of its face, in W₂, WC₂ at 0.4 Å, W at 0.6 Å, W₂ at 1.8 Å", "the potential has no spin, and was given Y in place of Er"], "other_endings": ["in the same DFT with W₂C ending in W, W₂ at 1.2 Å, WC₂ at 1.5 Å, W at 1.7 Å (the cut goes through a plane of W₂, and leaves it partly filled, with W), which ranks 0.03 J/m² behind: electron barrier 4.34 eV, hole barrier 0.75 eV, dipole +2.82 eV and work of separation 0.51 J/m², with a bare work function of 4.27 eV for W₂C and C–Rb nearest across (its joined cell's furthest atom, of W, moved 0.52 Å; less sure, for states deep in a bare slab's gap)", "in the same DFT with W₂C ending in WC₂, W₂ at 0.5 Å, W₂ at 1.7 Å, WC₂ at 2.1 Å (the cut goes through a plane of W₂C₂, and leaves it partly filled, with WC₂), which ranks 0.04 J/m² behind: electron barrier 4.37 eV, hole barrier 0.72 eV, dipole +3.10 eV and work of separation 0.51 J/m², with a bare work function of 4.56 eV for W₂C and C–Rb nearest across (its joined cell's furthest atom, of W, moved 0.33 Å; less sure, for states deep in a bare slab's gap)", "another pair of endings ties with the first, in this ranking or in the potential's alone, so its values could have come first"], "bonding": "shortest distance across 3.44 Å (C–Rb, the film's atom first); contacts within 1.17 times their covalent radii and 0.7 Å of both atoms' shortest: C–Rb 2.5 per nm² at 3.44 Å, W–Rb 4.9 per nm² at 3.58–3.85 Å", "structure": {"cell_A": [[-5.137, -2.966, 0.0], [3.425, -5.932, 0.0], [0.0, 0.0, 48.0]], "symbols": "Rb O O Er Er O O Rb Rb O O Er Er O O Rb Rb O O Er Er O O Rb Rb O O Er Er O O Rb Rb O O Er Er O O Rb Rb O O Er Er O O Rb W W C C W W W W C C W W W W C C W W W W C C W W W W C C W W W W C C W W W W C C W W", "substrate_atoms": 48, "positions_from_the_learned_potential_A": [[-1.84, -3.04, 7.22], [-3.38, -3.93, 9.18], [-0.07, -3.99, 9.07], [0.01, -1.97, 10.17], [-1.73, -4.95, 10.32], [-1.69, -2.95, 11.46], [1.67, -2.98, 11.4], [0.0, -3.95, 13.51], [-3.42, -3.95, 13.51], [-1.71, -4.94, 15.61], [-0.0, -1.98, 15.61], [-3.42, -5.93, 16.74], [-1.71, -2.97, 16.74], [0.0, -3.95, 17.87], [-3.42, -3.95, 17.87], [0.0, -1.98, 19.97], [-1.71, -4.94, 19.97], [-1.73, -2.97, 21.96], [-3.39, -5.91, 22.01], [-3.43, -3.95, 23.28], [0.02, -3.95, 23.13], [-0.03, -2.0, 24.25], [-1.65, -4.9, 24.34], [-1.55, -2.89, 26.26], [-0.13, -6.01, 7.22], [-1.67, -6.89, 9.18], [1.65, -6.96, 9.07], [1.72, -4.94, 10.17], [-0.01, -7.91, 10.32], [0.02, -5.92, 11.46], [3.39, -5.95, 11.4], [1.71, -6.92, 13.51], [-1.71, -6.92, 13.51], [-0.0, -7.91, 15.61], [1.71, -4.94, 15.61], [-1.71, -8.9, 16.74], [0.0, -5.93, 16.74], [1.71, -6.92, 17.87], [-1.71, -6.92, 17.87], [1.71, -4.94, 19.97], [0.0, -7.91, 19.97], [-0.02, -5.94, 21.96], [-1.68, -8.87, 22.01], [-1.72, -6.92, 23.28], [1.73, -6.91, 23.14], [1.67, -4.96, 24.26], [0.06, -7.87, 24.35], [0.09, -5.85, 26.3], [1.11, -2.39, 40.59], [-1.67, -3.82, 40.55], [0.37, -4.31, 40.78], [-2.59, -2.06, 40.56], [-0.03, -6.23, 40.08], [2.28, -4.72, 39.98], [-1.2, -1.36, 39.06], [-3.74, -2.9, 38.91], [0.77, -1.91, 38.66], [-1.32, -7.07, 38.67], [-2.32, -5.29, 38.41], [0.24, -3.91, 38.39], [2.58, -4.97, 37.2], [0.04, -6.51, 37.16], [-1.38, -1.02, 36.94], [-0.99, -4.73, 36.88], [-2.03, -2.96, 36.63], [0.6, -1.53, 36.59], [0.36, -4.09, 35.42], [-2.17, -5.62, 35.39], [2.34, -4.6, 35.11], [-3.18, -3.84, 35.11], [-0.79, -8.01, 34.84], [1.8, -6.58, 34.81], [0.7, -1.73, 33.64], [-1.83, -3.29, 33.61], [0.16, -3.69, 33.29], [0.57, -7.43, 33.36], [-0.46, -5.66, 33.06], [2.14, -4.22, 33.03], [1.9, -6.77, 31.86], [-3.99, -2.38, 31.82], [0.47, -1.38, 31.57], [-1.63, -6.56, 31.56], [-2.64, -4.8, 31.31], [-0.05, -3.36, 31.16], [2.21, -4.61, 30.26], [-0.25, -5.87, 30.15], [1.6, -6.45, 29.39], [-1.34, -4.25, 29.64], [-2.38, -2.54, 29.69], [0.21, -0.85, 29.64]], "relaxed_positions_A": [[-1.84, -3.04, 7.22], [-3.38, -3.93, 9.18], [-0.07, -3.99, 9.07], [0.01, -1.97, 10.17], [-1.73, -4.95, 10.32], [-1.69, -2.95, 11.46], [1.67, -2.98, 11.4], [0.0, -3.95, 13.51], [-3.42, -3.95, 13.51], [-1.71, -4.94, 15.61], [0.0, -1.98, 15.61], [-3.42, -5.93, 16.74], [-1.71, -2.97, 16.74], [0.0, -3.95, 17.87], [-3.42, -3.95, 17.87], [0.0, -1.98, 19.97], [-1.71, -4.94, 19.97], [-1.74, -2.98, 22.03], [-3.39, -5.92, 22.09], [-3.44, -3.97, 23.28], [0.01, -3.96, 23.15], [-0.05, -2.01, 24.24], [-1.66, -4.91, 24.33], [-1.59, -2.93, 26.23], [-0.13, -6.01, 7.22], [-1.67, -6.89, 9.18], [1.65, -6.96, 9.07], [1.72, -4.94, 10.17], [-0.01, -7.91, 10.32], [0.02, -5.92, 11.46], [3.39, -5.95, 11.4], [1.71, -6.92, 13.51], [-1.71, -6.92, 13.51], [0.0, -7.91, 15.61], [1.71, -4.94, 15.61], [-1.71, -8.9, 16.74], [0.0, -5.93, 16.74], [1.71, -6.92, 17.87], [-1.71, -6.92, 17.87], [1.71, -4.94, 19.97], [0.0, -7.91, 19.97], [-0.03, -5.95, 22.03], [-1.68, -8.89, 22.09], [-1.73, -6.93, 23.28], [1.72, -6.92, 23.15], [1.66, -4.98, 24.24], [0.06, -7.88, 24.34], [0.09, -5.89, 26.27], [1.1, -2.37, 40.56], [-1.68, -3.8, 40.52], [0.36, -4.28, 40.74], [-2.6, -2.04, 40.52], [-0.04, -6.2, 40.05], [2.27, -4.69, 39.94], [-1.21, -1.33, 39.03], [-3.75, -2.88, 38.88], [0.76, -1.89, 38.63], [-1.33, -7.05, 38.64], [-2.33, -5.27, 38.38], [0.23, -3.89, 38.36], [2.57, -4.95, 37.16], [0.03, -6.48, 37.13], [-1.39, -1.0, 36.9], [-1.0, -4.71, 36.85], [-2.04, -2.94, 36.6], [0.59, -1.51, 36.56], [0.35, -4.07, 35.39], [-2.18, -5.6, 35.36], [2.33, -4.58, 35.08], [-3.19, -3.82, 35.08], [-0.8, -7.99, 34.81], [1.79, -6.56, 34.78], [0.69, -1.72, 33.61], [-1.84, -3.29, 33.61], [0.16, -3.69, 33.25], [0.58, -7.42, 33.32], [-0.46, -5.65, 33.01], [2.14, -4.2, 33.01], [1.9, -6.74, 31.8], [-3.99, -2.37, 31.83], [0.48, -1.36, 31.54], [-1.63, -6.56, 31.52], [-2.62, -4.79, 31.25], [-0.03, -3.33, 31.15], [2.17, -4.61, 30.27], [-0.25, -5.88, 30.1], [1.6, -6.46, 29.31], [-1.33, -4.28, 29.57], [-2.31, -2.53, 29.72], [0.21, -0.77, 29.64]], "largest_force_eV_per_A": 0.062}, "notes_on_the_results": {"warnings": ["Alone, the slab of RbErO₂ has states deep in its gap, as a face that isn't fully reconstructed does. Its bare levels, the dipole and the work may therefore be far from a real surface's, and so may the line-up where the crystals hardly bond."]}, "run_times": ["structure search with the learned potential PET-MAD and D3 (90 atoms): 183 s on 16 vCPUs (AMD EPYC).", "r²SCAN+rVV10 potentials and edges of a bulk crystal in our DFT code (4 atoms): 5 s on 16 vCPUs (AMD EPYC).", "HSE06 band edges of a bulk crystal in our DFT code (4 atoms): 30 s on 16 vCPUs (Intel Xeon).", "r²SCAN+rVV10 relaxation of a slab in our DFT code, 7 runs (42 to 90 atoms): 65 to 884 s each on 16 vCPUs (AMD EPYC, Intel Xeon).", "r²SCAN+rVV10 single point of a slab in our DFT code, 7 runs (42 to 90 atoms): 27 to 769 s each on 16 vCPUs (AMD EPYC, Intel Xeon)."]}